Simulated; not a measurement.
{"formula": "Ca2Zn2Al", "space_group": "Immm", "property": "relaxed structure and formation energy", "method": {"name": "r²SCAN", "program": "dft", "known_error": "On alloys and other crystals with few anions or none in our tests, it missed measured formation enthalpies by 0.05 eV per atom and volumes by 1.5% on average. Its competing phases and elements may have used one too. Put on one zero, their energies agreed within 0.13 meV per atom in nine of ten, but about one magnetic run in fifty ended in another state."}, "notes": ["A learned potential took the relaxation's first steps, and DFT finished it. No distortion of lower symmetry was looked for, except any that an order of spins or orbitals brings, so the crystal may be unstable against one.", "The hull is built from a list of measured and predicted phases of these elements, in the same method. Most of those were relaxed by a learned potential and then loosely by DFT, which in a few left the potential's cell as it was.", "The states at the Fermi level are averaged over about 0.1 eV.", "The formation energy is relative to fcc Ca, hcp Zn and fcc Al."], "caution": "Some of these results are doubtful; see the notes after them.", "structure": {"cell": {"a": 4.425, "b": 5.457, "c": 9.452}, "sites": [["Ca", "4i", 0, 0, 0.3034], ["Zn", "4g", 0, 0.2609, 0], ["Al", "2b", 0, 0.5, 0.5]], "relaxed_in": "r²SCAN", "before_relaxation": {"source": "a guess, made by putting other elements into another crystal's structure, and relaxing or resizing it with learned potentials", "space_group": "Immm", "cell": {"a": 4.414, "b": 5.535, "c": 9.339}, "sites": [["Ca", "4i", 0, 0, 0.3039], ["Zn", "4g", 0, 0.2601, 0], ["Al", "2b", 0, 0.5, 0.5]]}}, "values": {"formation_energy_eV_per_atom": -0.328, "energy_above_hull_meV_per_atom": 0, "cohesive_energy_eV_per_atom": 2.47, "band_gap_eV": 0.0, "states_at_fermi_level_per_eV_per_atom": 0.41, "unenhanced_sommerfeld_coefficient_mJ_per_K2_per_mol_of_atoms": 0.97, "density_g_per_cm3": 3.46, "volume_Å3_per_atom": 22.82, "magnetic_order": "none", "dimensions_of_bonding": 3, "is_polar": false, "nearest_neighbours_Å": {"Zn–Zn": 2.61, "Zn–Al": 2.63, "Ca–Zn": 3.17}, "neighbours": {"Ca": "6 Zn (4 at 3.17 and 2 at 3.20 Å), 4 Al (2 at 3.30 and 2 at 3.62 Å) and 5 Ca (4 at 3.66 and 1 at 3.72 Å)", "Zn": "2 Zn at 2.61 and 2.85 Å, 2 Al at 2.63 Å and 6 Ca (4 at 3.17 and 2 at 3.20 Å)", "Al": "4 Zn at 2.63 Å and 8 Ca (4 at 3.30 and 4 at 3.62 Å) [icosahedron]"}, "lowest_mixture_of_other_formulas": [{"formula": "Ca3Zn3Al", "space_group": "Cmcm", "share_of_atoms": 0.7, "formation_energy_eV_per_atom": -0.303, "structure_is_by_analogy": true}, {"formula": "CaZnAl", "space_group": "Imm2", "share_of_atoms": 0.3, "formation_energy_eV_per_atom": -0.342, "structure_is_by_analogy": true}], "energy_above_that_mixture_meV_per_atom": -13}, "notes_on_the_results": {"notes": ["Learned potentials relaxed some other structures of this formula and put them higher, and DFT didn't calculate them, so one may still be lower. The nearest is in space group C2/m, and is estimated to lie about 15 meV per atom higher.", "The relaxed crystal is itself among the listed phases, one built by analogy with a form of Ca₂Cu₂Ga.", "No lower state came from starting with parallel or opposed spins."]}, "run_times": {"relaxation_and_ground_state": ["The learned potential PET-MAD, first guess at the structure, which DFT may not use (5 atoms): 9 s on 4 vCPUs (AMD EPYC).", "r²SCAN single point, 10 runs: from 6 s (5 atoms, 300 k-points, light settings) to 18 s (5 atoms, 300 k-points, spin-polarised, light settings) on 4 vCPUs (AMD EPYC), summing to 2.1 min.", "r²SCAN single point, 2 runs (10 atoms, 192 k-points, spin-polarised, light settings): 7 to 11 s each on 16 vCPUs (AMD EPYC).", "r²SCAN relaxation (5 atoms, 320 k-points, 6 steps): 15 s on 4 vCPUs (AMD EPYC).", "r²SCAN relaxation (5 atoms, 784 k-points, 4 steps): 7 s on 16 vCPUs (AMD EPYC).", "r²SCAN single point with band energies (5 atoms, 432 k-points, bands at 326 k-points): 20 s on 4 vCPUs (AMD EPYC).", "Together these used 18 vCPU-minutes."]}}